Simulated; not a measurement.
{"subject": "Diffusion of C along the coincidence interface of Ru(0001) with β-Si3N4(0001)", "series": ["Solutes and the host's own atoms diffusing along the coincidence interface of Ru(0001) with β-Si3N4(0001), in which the moving element changes", "Diffusion of C along interfaces of Ru (hcp), in which the liner or cap changes"], "method": "Plane-wave PAW r²SCAN, at a cutoff of 510 eV, with no spin–orbit coupling, zero-point energy, tunnelling or entropy. The periodic cell has 318 sites and one defect, 13.5 Å from its images. Its size is fixed, as are the atoms at its second interface, 12.5 Å away. The perfect crystal's cell has 96 sites, and meshes that are about as dense. A learned potential proposed the defect's forms and the hops between them, some of several atoms at once, from 4.5 Å into the Ru, where heights are negative, to 1.0 Å beyond the interface. The guest wasn't tried on the sites of the Si3N4 or inside that, where it may lie lower. An optimiser of ours then relaxed on r²SCAN's forces the forms that might be lowest, and the forms and saddles of the lowest routes, aiming at 0.03 eV/Å, on 2 k-points and with a Gaussian smearing of 0.25 eV. Those runs had no spin. Hops in which atoms pass from site to site in a ring round the cell were left out. Each relaxed hop was traced from end to end, in steps that move no atom by more than about 1 Å, so a short one may have no points but its ends and its top. No frequencies were calculated. Each energy is a single point on 16 k-points, with a search for lower electronic states, extrapolated from a smearing of 0.15 eV. There the program solves a few k-points and interpolates to the rest, and the search's trials take a coarser mesh. The other methods are such single points on r²SCAN's deciding structures, on 16 k-points, scaled to their own volume of Ru: PBEsol (480 eV, lengths × 0.9954) and RPBE (480 eV, lengths × 1.0116). Lengths, charges and moments are r²SCAN's. A route is a chain of hops that carries C on without end, at least partly along the named direction, and its migration barrier is its highest point over that defect's lowest form. Each activation energy counts from the lowest state in its own cell, so where the interface binds the mover it can have a higher one than the crystal and still carry more. An activation energy adds the cost of forming that defect from the lowest state of C in the same cell, with the host's atoms taken from or given to the perfect crystal. C was made to travel only as an interstitial.", "known_errors": "In random cases without a gap, a second search, twice as hard and on another potential, changed the easiest direction's value by 0.03 eV on average (2% of the mean value), and by over 0.1 eV in 4 of 32, and the other direction's by 0.02 eV on average (1% of the mean value), and by over 0.1 eV in 3 of 32. In tests, mostly of metals' grain boundaries, a new search in a cell of about twice the area changed the easiest direction's value by 0.15 eV on average (8% of the mean value), and by over 0.1 eV in 7 of 12, and the other direction's by 0.13 eV on average (6% of the mean value), and by over 0.1 eV in 3 of 11. One ordered boundary or interface at 0 K isn't a real one, which is more disordered and has many routes.", "lab_check": "This sort missed its lab check, of activation energies along wires' interfaces. Differences between liners or caps were off by 0.39 eV, or 128% of their measured size. Real liners and caps are often amorphous, and ours are crystals.", "clean_interface": {"method": "r²SCAN", "surface_cells_of_wire_and_partner": [25, 3], "angle_between_their_shortest_lattice_vectors_deg": 30.0, "wire_strain_percent": 0, "partner_principal_strains_percent": [2.6, 2.6], "wire_thickness_A": 12.5, "partner_thickness_A": 12.0, "wire_atoms_in_a_full_layer": 25, "wire_atoms_added_at_the_interface": 0, "wires_outer_layers": [{"atoms": 25, "spacing_from_the_partners_first_layer_A": 2.01}], "pairs_across_the_interface": {"Ru-N": {"shortest_A": 2.09, "within_2.6_A": {"pairs_per_nm2": 11.4, "mean_A": 2.26}}, "Ru-Si": {"shortest_A": 2.3, "within_3.08_A": {"pairs_per_nm2": 17.1, "mean_A": 2.69}}}, "work_of_separation_J_m2": 2.63, "work_of_parting_one_layer_within_the_wire_J_m2": 5.14, "found_by": "learned potentials' searches over translations and the number of the wire's atoms, with the lowest forms relaxed in r²SCAN. The orientation and termination were chosen, and the interface was kept sharp."}, "in_the_perfect_crystal": [{"defect": "C on a site", "searched": {"PET-MAD": {"starts": 5, "forms": 1}, "r²SCAN": {"forms": 1}}, "forms": [{"form": "A", "C": {"neighbours_A": {"Ru": [1.97, 1.97, 1.98, 1.98, 2.21]}, "next_atom_beyond_those_A": 3.15, "Voronoi_volume_A3": 11.5, "from_the_nearest_Ru_site_A": 1.59, "Bader_charge_e": -0.76}, "over_the_lowest_form_eV": {"r²SCAN": 0.0}}], "lowest_form_over_the_lowest_state_of_C_here_eV": {"r²SCAN": 1.9, "PBEsol": 2.12, "RPBE": 1.84}}, {"defect": "C as an interstitial", "searched": {"PET-MAD": {"starts": 23, "forms": 2, "paths": 15}, "r²SCAN": {"forms": 1, "paths": 1, "further_tops_looked_at": 1}}, "forms": [{"form": "A", "C": {"neighbours_A": {"Ru": [2.0, 2.0, 2.0, 2.0, 2.0, 2.0]}, "next_atom_beyond_those_A": 3.34, "Voronoi_volume_A3": 8.0, "Bader_charge_e": -0.9}, "over_the_lowest_form_eV": {"r²SCAN": 0.0}}], "lowest_form_over_the_lowest_state_of_C_here_eV": {"r²SCAN": 0.0, "PBEsol": 0.0, "RPBE": 0.0}, "main_hops": [{"hop": 1, "between_forms": ["A", "A"], "atoms_that_move_A": [["C", 2.13]], "C_at_the_top": {"neighbours_A": {"Ru": [1.83, 1.83, 1.83]}, "next_atom_beyond_those_A": 2.65, "Voronoi_volume_A3": 9.3, "Bader_charge_e": -0.63}, "top_over_its_two_ends_eV": {"r²SCAN": [1.46, 1.46]}, "top_over_the_lowest_form_eV": {"r²SCAN": 1.46}}], "lowest_route_in_any_direction": {"hops_in_a_repeat": 2, "repeat_A": 4.26, "highest_hop": 1, "migration_barrier_eV": {"r²SCAN": 1.46, "PBEsol": 1.58, "RPBE": 1.39}}}], "at_the_interface": [{"defect": "C on a site", "searched": {"PET-MAD": {"starts": 34, "forms": 19}, "r²SCAN": {"forms": 3}}, "forms": [{"form": "A", "C": {"height_A": -1.8, "neighbours_A": {"Ru": [1.99, 2.01, 2.02]}, "next_atom_beyond_those_A": 2.64, "Voronoi_volume_A3": 13.3, "from_the_nearest_Ru_site_A": 0.77, "Bader_charge_e": -0.75}, "over_the_lowest_form_eV": {"r²SCAN": 0.0}}], "lowest_form_over_the_lowest_state_of_C_here_eV": {"r²SCAN": 1.38, "PBEsol": 1.39, "RPBE": 1.35}}, {"defect": "C as an interstitial", "searched": {"PET-MAD": {"starts": 188, "forms": 66, "paths": 362}, "r²SCAN": {"forms": 12, "paths": 7, "further_tops_looked_at": 10}}, "forms": [{"form": "A", "C": {"height_A": 0.09, "neighbours_A": {"N": [1.38]}, "next_atom_beyond_those_A": 1.94, "Voronoi_volume_A3": 10.2, "Bader_charge_e": -0.05}, "over_the_lowest_form_eV": {"r²SCAN": 0.0}}, {"form": "B", "C": {"height_A": 0.1, "neighbours_A": {"N": [1.37]}, "next_atom_beyond_those_A": 1.95, "Voronoi_volume_A3": 9.6, "Bader_charge_e": -0.0}, "over_the_lowest_form_eV": {"r²SCAN": 0.05}}, {"form": "C", "C": {"height_A": -1.81, "neighbours_A": {"Ru": [1.93, 1.94, 1.95, 1.96, 2.13, 2.21]}, "next_atom_beyond_those_A": 3.15, "Voronoi_volume_A3": 8.3, "Bader_charge_e": -0.88}, "over_the_lowest_form_eV": {"r²SCAN": 0.63}}, {"form": "D", "C": {"height_A": -1.73, "neighbours_A": {"Ru": [1.94, 1.96, 1.97, 2.0, 2.14, 2.15]}, "next_atom_beyond_those_A": 3.17, "Voronoi_volume_A3": 8.4, "Bader_charge_e": -0.87}, "over_the_lowest_form_eV": {"r²SCAN": 0.86}}, {"form": "E", "C": {"height_A": -1.99, "neighbours_A": {"Ru": [1.88, 1.96, 1.98, 1.98]}, "next_atom_beyond_those_A": 2.75, "Voronoi_volume_A3": 9.9, "Bader_charge_e": -0.64}, "atoms_between_sites": ["C", "Ru"], "host_atoms_well_off_their_sites": 1, "over_the_lowest_form_eV": {"r²SCAN": 0.86}}, {"form": "F", "C": {"height_A": -1.69, "neighbours_A": {"Ru": [1.88, 2.01, 2.02, 2.04, 2.06]}, "next_atom_beyond_those_A": 2.52, "Voronoi_volume_A3": 8.9, "Bader_charge_e": -0.74}, "atoms_between_sites": ["C", "Ru"], "over_the_lowest_form_eV": {"r²SCAN": 1.0}}, {"form": "G", "C": {"height_A": -1.37, "neighbours_A": {"Ru": [1.89, 1.89, 1.89, 1.91]}, "next_atom_beyond_those_A": 3.07, "Voronoi_volume_A3": 10.2, "Bader_charge_e": -0.72}, "over_the_lowest_form_eV": {"r²SCAN": 1.02}}, {"form": "H", "C": {"height_A": -1.66, "neighbours_A": {"Ru": [1.89, 2.0, 2.03, 2.07, 2.1]}, "next_atom_beyond_those_A": 2.64, "Voronoi_volume_A3": 9.2, "Bader_charge_e": -0.75}, "atoms_between_sites": ["C", "Ru"], "host_atoms_well_off_their_sites": 1, "over_the_lowest_form_eV": {"r²SCAN": 1.27}}], "lowest_form_over_the_lowest_state_of_C_here_eV": {"r²SCAN": 0.0, "PBEsol": 0.0, "RPBE": 0.0}, "main_hops": [{"hop": 1, "between_forms": ["D", "H"], "atoms_that_move_A": [["C", 2.11]], "C_at_the_top": {"height_A": -1.79, "neighbours_A": {"Ru": [1.87, 1.95, 1.97]}, "next_atom_beyond_those_A": 2.29, "Voronoi_volume_A3": 9.6, "Bader_charge_e": -0.7}, "top_over_its_two_ends_eV": {"r²SCAN": [0.46, 0.04]}, "top_over_the_lowest_form_eV": {"r²SCAN": 1.32}}, {"hop": 2, "between_forms": ["E", "D"], "atoms_that_move_A": [["C", 1.52]], "C_at_the_top": {"height_A": -1.83, "neighbours_A": {"Ru": [1.85, 1.93, 1.97, 2.21, 2.44, 2.46]}, "next_atom_beyond_those_A": 2.86, "Voronoi_volume_A3": 9.7, "Bader_charge_e": -0.68}, "top": "A saddle that converged only to 0.24 eV/Å.", "top_over_its_two_ends_eV": {"r²SCAN": [0.45, 0.46]}, "top_over_the_lowest_form_eV": {"r²SCAN": 1.32}}, {"hop": 3, "between_forms": ["C", "G"], "atoms_that_move_A": [["C", 1.44]], "C_at_the_top": {"height_A": -1.47, "neighbours_A": {"Ru": [1.85, 1.86, 1.9]}, "next_atom_beyond_those_A": 2.32, "Voronoi_volume_A3": 9.7, "Bader_charge_e": -0.76}, "top_over_its_two_ends_eV": {"r²SCAN": [0.72, 0.33]}, "top_over_the_lowest_form_eV": {"r²SCAN": 1.35}}, {"hop": 4, "between_forms": ["C", "F"], "atoms_that_move_A": [["C", 2.31]], "C_at_the_top": {"height_A": -1.9, "neighbours_A": {"Ru": [1.82, 1.9, 1.98, 2.18]}, "next_atom_beyond_those_A": 2.41, "Voronoi_volume_A3": 9.5, "Bader_charge_e": -0.7}, "top_over_its_two_ends_eV": {"r²SCAN": [0.87, 0.51]}, "top_over_the_lowest_form_eV": {"r²SCAN": 1.51}}], "lowest_route_along_[2-1-10]": {"hops_in_a_repeat": 13, "repeat_A": {"[2-1-10]": 13.52, "[01-10]": 0.0}, "highest_hop": 4, "migration_barrier_eV": {"r²SCAN": 1.51, "PBEsol": 1.59, "RPBE": 1.5}}, "lowest_route_along_[01-10]": {"hops_in_a_repeat": 13, "repeat_A": {"[2-1-10]": 6.76, "[01-10]": 11.71}, "highest_hop": 4, "migration_barrier_eV": {"r²SCAN": 1.51, "PBEsol": 1.59, "RPBE": 1.5}}}], "result": {"in the perfect crystal": {"carried_in_r²SCAN_by": "C as an interstitial", "activation_energy_eV": {"r²SCAN": 1.46, "PBEsol": 1.58, "RPBE": 1.39}}, "along [2-1-10]": {"carried_in_r²SCAN_by": "C as an interstitial", "activation_energy_eV": {"r²SCAN": 1.51, "PBEsol": 1.59, "RPBE": 1.5}}, "along [01-10]": {"carried_in_r²SCAN_by": "C as an interstitial", "activation_energy_eV": {"r²SCAN": 1.51, "PBEsol": 1.59, "RPBE": 1.5}}, "segregation_energy_eV_negative_if_bound": {"r²SCAN": -1.26, "PBEsol": -1.19, "RPBE": -1.17}, "easiest_top_over_the_lowest_state_in_the_perfect_crystal_eV": {"r²SCAN": 0.24, "PBEsol": 0.4, "RPBE": 0.33}, "easiest_direction_less_the_perfect_crystal_eV": {"r²SCAN": 0.05, "PBEsol": 0.01, "RPBE": 0.11}, "agreement": "In RPBE the activation energy is higher along the interface. In r²SCAN and PBEsol the difference is within 0.05 eV of zero. They span 0.10 eV, or 91% of the largest.", "with_the_segregation_energy_counted": {"about": "That difference plus the segregation energy is the change in the activation energy of the flux of C, while it's dilute and in equilibrium with the perfect crystal. A strongly bound one soon fills its sites, and then gains less.", "easiest_direction_less_the_perfect_crystal_eV": {"r²SCAN": -1.21, "PBEsol": -1.18, "RPBE": -1.06}, "agreement": "The methods agree on the sign. In r²SCAN, PBEsol and RPBE that flux has a lower activation energy along the interface. They span 0.15 eV, or 12% of the largest."}, "log10_rates": {"about": "The common logarithm of (kT/h) exp(−E/kT), per second, with that activation energy as E. The prefactor is assumed, and entropies and correlation are left out, so it may be off by a few powers of ten.", "at_100_C": {"easiest direction": {"r²SCAN": -7.5, "PBEsol": -8.6, "RPBE": -7.4, "spread": 1.2}, "perfect crystal": {"r²SCAN": -6.8, "PBEsol": -8.4, "RPBE": -5.9, "spread": 2.5}}, "at_400_C": {"easiest direction": {"r²SCAN": 1.8, "PBEsol": 1.2, "RPBE": 1.9, "spread": 0.7}, "perfect crystal": {"r²SCAN": 2.2, "PBEsol": 1.3, "RPBE": 2.7, "spread": 1.4}}}}, "structures": {"of": "C as an interstitial, at the interface, relaxed in r²SCAN", "cell_A": [[13.5215, 0.0, 0.0], [-6.7608, 11.71, 0.0], [0.0, 0.0, 24.551]], "interface_at_z_A": 12.28, "symbols": "Ru Ru Ru Ru Ru Ru Ru Ru Ru Ru Ru Ru Ru Ru Ru Ru Ru Ru Ru Ru Ru Ru Ru Ru Ru Si Si Si N N N N Si Si Si N N N N Si Si Si N N N N Si Si Si N N N N Si Si Si N N N N Si Si Si N N N N Ru Ru Ru Ru Ru Ru Ru Ru Ru Ru Ru Ru Ru Ru Ru Ru Ru Ru Ru Ru Ru Ru Ru Ru Ru Ru Ru Ru Ru Ru Ru Ru Ru Ru Ru Ru Ru Ru Ru Ru Ru Ru Ru Ru Ru Ru Ru Ru Ru Ru Ru Ru Ru Ru Ru Ru Ru Ru Ru Ru Ru Ru Ru Ru Ru Ru Ru Ru Ru Ru Ru Ru Ru Ru Ru Ru Ru Ru Ru Ru Ru Ru Ru Ru Ru Ru Ru Ru Ru Ru Ru Ru Ru Ru Ru Ru Ru Ru Ru Ru Ru Ru Ru Ru Ru Ru Ru Ru Ru Ru Ru Ru Ru Ru Ru Ru Ru Ru Ru Ru Ru Ru Ru Ru Ru Si Si Si N N N N Si Si Si N N N N Si Si Si N N N N Si Si Si N N N N Si Si Si N N N N Si Si Si N N N N Si Si Si N N N N Si Si Si N N N N Si Si Si N N N N Si Si Si N N N N Si Si Si N N N N Si Si Si N N N N Si Si Si N N N N Si Si Si N N N N Si Si Si N N N N Si Si Si N N N N Si Si Si N N N N Si Si Si N N N N C", "lowest_form_A": [[4.95, 10.17, 0.68], [10.39, 0.82, 0.84], [9.0, 3.11, 0.68], [7.59, 5.4, 0.71], [6.31, 7.77, 0.62], [-5.88, 10.24, 0.71], [-0.46, 0.89, 0.66], [-1.81, 3.14, 0.74], [-3.13, 5.49, 0.62], [-4.51, 7.81, 0.79], [-3.19, 10.16, 0.62], [2.24, 0.79, 0.64], [0.85, 3.18, 0.82], [-0.44, 5.47, 0.64], [-1.72, 7.78, 0.71], [-0.43, 10.15, 0.68], [4.94, 0.76, 0.74], [3.58, 3.05, 0.82], [2.33, 5.48, 0.82], [1.0, 7.76, 0.66], [2.27, 10.11, 0.84], [7.61, 0.78, 0.84], [6.22, 3.07, 0.66], [4.96, 5.45, 0.64], [3.63, 7.81, 0.74], [5.56, 6.4, 21.94], [5.19, 9.4, 21.88], [2.72, 7.6, 21.95], [4.49, 7.79, 22.01], [11.28, 1.07, 21.82], [6.95, 1.43, 21.82], [2.04, 9.21, 21.82], [-1.22, 10.32, 21.88], [5.22, 1.65, 21.95], [-4.0, 11.5, 21.94], [4.5, 0.03, 22.01], [4.53, 5.0, 21.82], [0.17, 5.33, 21.82], [2.06, 1.39, 21.82], [-1.19, 2.46, 21.95], [-1.56, 5.52, 21.94], [9.54, 3.7, 21.88], [-2.23, 3.9, 22.01], [-2.26, 8.89, 21.8], [6.95, 9.22, 21.8], [8.83, 5.32, 21.8], [7.97, 1.47, 23.22], [1.5, 10.07, 23.22], [10.8, 0.17, 23.22], [9.01, 0.0, 23.22], [2.04, 6.82, 23.37], [6.61, 6.43, 23.38], [4.72, 10.33, 23.2], [1.08, 5.34, 23.28], [1.6, 2.17, 23.28], [4.08, 4.2, 23.28], [2.25, 3.9, 23.21], [-4.5, 10.58, 23.38], [-0.18, 10.26, 23.2], [4.88, 2.63, 23.37], [7.9, 9.18, 23.23], [8.38, 6.16, 23.23], [-2.76, 8.08, 23.23], [-4.51, 7.81, 23.18], [8.97, 2.83, 23.2], [-0.17, 2.26, 23.37], [-2.11, 6.41, 23.38], [3.63, 10.94, 2.86], [8.99, 1.58, 2.86], [7.64, 3.89, 2.76], [6.31, 6.27, 2.84], [4.98, 8.6, 2.73], [6.29, 10.95, 2.76], [11.73, 1.58, 2.79], [10.34, 3.92, 2.74], [9.01, 6.2, 2.76], [7.62, 8.61, 2.76], [-4.49, 10.92, 2.84], [0.91, 1.54, 2.77], [-0.5, 3.94, 2.8], [-1.83, 6.23, 2.84], [-3.12, 8.61, 2.75], [-1.81, 10.9, 2.74], [3.59, 1.51, 2.8], [2.25, 3.9, 2.82], [0.87, 6.24, 2.78], [-0.44, 8.59, 2.76], [0.89, 10.9, 2.86], [6.28, 1.57, 2.79], [4.96, 3.92, 2.78], [3.65, 6.26, 2.81], [2.25, 8.57, 2.78], [4.96, 10.13, 4.92], [10.36, 0.79, 4.92], [9.0, 3.14, 4.92], [7.65, 5.45, 4.9], [6.29, 7.81, 4.92], [7.64, 10.15, 4.89], [-0.47, 0.78, 4.92], [11.69, 3.12, 4.93], [10.34, 5.45, 4.91], [-4.52, 7.8, 4.9], [-3.15, 10.14, 4.92], [2.24, 0.78, 4.91], [0.88, 3.12, 4.92], [-0.46, 5.47, 4.91], [-1.81, 7.81, 4.9], [-0.48, 10.14, 4.92], [4.95, 0.77, 4.94], [3.61, 3.11, 4.93], [2.24, 5.48, 4.92], [0.89, 7.8, 4.92], [2.24, 10.13, 4.92], [7.64, 0.78, 4.93], [6.3, 3.12, 4.92], [4.95, 5.46, 4.91], [3.59, 7.81, 4.92], [3.58, 10.92, 7.07], [9.0, 1.56, 7.08], [7.65, 3.9, 7.06], [6.3, 6.23, 7.08], [4.92, 8.57, 7.03], [6.28, 10.93, 7.04], [11.71, 1.55, 7.08], [10.36, 3.89, 7.07], [9.0, 6.26, 7.04], [7.66, 8.57, 7.03], [-4.52, 10.93, 7.07], [0.89, 1.57, 7.07], [-0.45, 3.89, 7.09], [-1.82, 6.25, 7.08], [-3.18, 8.59, 7.03], [-1.82, 10.94, 7.08], [3.59, 1.57, 7.1], [2.24, 3.9, 7.04], [0.89, 6.24, 7.08], [-0.47, 8.6, 7.06], [0.87, 10.93, 7.08], [6.3, 1.58, 7.09], [4.94, 3.89, 7.09], [3.57, 6.24, 7.09], [2.22, 8.57, 7.08], [4.91, 10.12, 9.16], [10.36, 0.77, 9.2], [9.0, 3.11, 9.21], [7.71, 5.45, 9.14], [6.29, 7.81, 9.14], [7.59, 10.11, 9.09], [-0.44, 0.77, 9.19], [-1.77, 3.08, 9.2], [10.33, 5.47, 9.14], [-4.52, 7.8, 9.22], [-3.2, 10.13, 9.17], [2.22, 0.78, 9.18], [0.89, 3.09, 9.24], [-0.45, 5.45, 9.16], [-1.85, 7.86, 9.14], [-0.48, 10.15, 9.21], [4.94, 0.84, 9.21], [3.61, 3.13, 9.26], [2.21, 5.48, 9.26], [0.84, 7.8, 9.24], [2.2, 10.14, 9.2], [7.64, 0.78, 9.21], [6.3, 3.15, 9.25], [4.91, 5.44, 9.15], [3.52, 7.76, 9.2], [3.52, 10.92, 11.23], [9.02, 1.5, 11.26], [7.68, 3.99, 11.32], [6.32, 6.24, 11.09], [4.87, 8.46, 11.21], [6.15, 10.9, 11.24], [11.7, 1.43, 11.28], [10.48, 3.91, 11.21], [9.02, 6.18, 11.3], [7.62, 8.47, 11.25], [-4.56, 10.86, 11.22], [0.94, 1.55, 11.35], [-0.37, 3.88, 11.36], [-1.86, 6.27, 11.11], [-3.12, 8.6, 11.3], [-1.91, 11.03, 11.22], [3.54, 1.64, 11.38], [2.23, 3.89, 11.25], [0.81, 6.21, 11.34], [-0.56, 8.56, 11.32], [0.88, 10.96, 11.27], [6.41, 1.63, 11.28], [4.95, 3.97, 11.36], [3.54, 6.15, 11.4], [2.12, 8.65, 11.28], [5.66, 6.4, 13.28], [5.34, 9.6, 13.29], [2.92, 7.58, 13.33], [4.7, 7.93, 13.36], [11.31, 1.24, 13.33], [6.84, 1.38, 13.32], [2.2, 9.14, 13.32], [-1.11, 10.17, 13.3], [5.13, 1.55, 13.33], [-4.01, 11.46, 13.34], [-2.22, 11.56, 13.38], [4.53, 5.05, 13.23], [0.19, 5.3, 13.22], [2.11, 1.38, 13.24], [-1.19, 2.6, 13.33], [-1.54, 5.58, 13.27], [9.41, 3.72, 13.31], [11.17, 3.98, 13.35], [-2.11, 8.76, 13.22], [7.12, 9.33, 13.42], [8.7, 5.29, 13.24], [7.94, 1.39, 14.62], [1.63, 10.07, 14.63], [10.79, 0.27, 14.63], [9.04, 0.0, 14.56], [2.31, 6.72, 14.72], [6.59, 6.4, 14.75], [4.81, 10.39, 14.72], [1.24, 5.32, 14.61], [1.59, 2.3, 14.63], [4.01, 4.12, 14.62], [2.28, 3.91, 14.53], [-4.46, 10.64, 14.8], [-0.13, 10.23, 14.71], [4.7, 2.5, 14.72], [8.12, 9.18, 14.82], [8.32, 6.19, 14.65], [-2.68, 7.96, 14.64], [-4.42, 7.77, 14.64], [8.96, 2.83, 14.71], [-0.15, 2.52, 14.73], [-1.99, 6.38, 14.74], [5.57, 6.39, 16.14], [5.25, 9.44, 16.13], [2.77, 7.62, 16.14], [4.53, 7.82, 16.11], [11.29, 1.07, 16.12], [7.0, 1.43, 16.11], [2.07, 9.24, 16.12], [-1.17, 10.28, 16.12], [5.25, 1.63, 16.14], [-3.97, 11.54, 16.18], [4.55, 0.01, 16.13], [4.54, 4.95, 16.1], [0.26, 5.34, 16.1], [2.05, 1.43, 16.11], [-1.18, 2.48, 16.15], [-1.5, 5.5, 16.14], [9.52, 3.71, 16.12], [11.29, 3.89, 16.11], [-2.2, 8.84, 16.1], [7.02, 9.22, 16.16], [8.8, 5.32, 16.11], [7.99, 1.43, 17.54], [1.56, 10.1, 17.54], [10.79, 0.2, 17.54], [9.04, 0.0, 17.53], [2.26, 6.77, 17.58], [6.55, 6.36, 17.58], [4.77, 10.3, 17.56], [1.24, 5.34, 17.54], [1.56, 2.29, 17.55], [4.03, 4.1, 17.54], [2.28, 3.91, 17.53], [-4.5, 10.68, 17.61], [-0.2, 10.27, 17.56], [4.76, 2.49, 17.58], [8.0, 9.24, 17.59], [8.32, 6.19, 17.54], [-2.72, 7.99, 17.53], [-4.48, 7.81, 17.54], [9.02, 2.86, 17.56], [-0.2, 2.46, 17.59], [-1.99, 6.38, 17.57], [5.56, 6.38, 19.02], [5.23, 9.42, 19.0], [2.76, 7.62, 19.03], [4.52, 7.81, 19.03], [11.3, 1.04, 18.99], [6.99, 1.45, 18.98], [2.03, 9.23, 18.98], [-1.2, 10.29, 18.99], [5.24, 1.62, 19.03], [-3.99, 11.53, 19.04], [4.52, 0.01, 19.04], [4.53, 4.94, 18.98], [0.24, 5.35, 18.98], [2.03, 1.43, 18.99], [-1.2, 2.48, 19.03], [-1.52, 5.52, 19.02], [9.53, 3.71, 18.99], [-2.24, 3.91, 19.03], [-2.22, 8.84, 18.97], [6.99, 9.26, 19.0], [8.79, 5.32, 18.98], [7.98, 1.44, 20.41], [1.54, 10.1, 20.41], [10.78, 0.18, 20.41], [9.02, 0.0, 20.44], [2.25, 6.76, 20.47], [6.55, 6.38, 20.47], [4.73, 10.28, 20.42], [1.21, 5.33, 20.42], [1.54, 2.29, 20.42], [4.02, 4.1, 20.42], [2.26, 3.91, 20.44], [-4.5, 10.67, 20.48], [-0.22, 10.28, 20.42], [4.74, 2.49, 20.47], [7.99, 9.23, 20.42], [8.3, 6.2, 20.4], [-2.74, 7.99, 20.4], [-4.5, 7.81, 20.42], [9.02, 2.87, 20.42], [-0.21, 2.47, 20.48], [-2.02, 6.38, 20.46], [0.76, -1.59, 12.37]], "top_of_the_easiest_route_A": [[4.95, 10.17, 0.68], [10.39, 0.82, 0.84], [9.0, 3.11, 0.68], [7.59, 5.4, 0.71], [6.31, 7.77, 0.62], [-5.88, 10.24, 0.71], [-0.46, 0.89, 0.66], [-1.81, 3.14, 0.74], [-3.13, 5.49, 0.62], [-4.51, 7.81, 0.79], [-3.19, 10.16, 0.62], [2.24, 0.79, 0.64], [0.85, 3.18, 0.82], [-0.44, 5.47, 0.64], [-1.72, 7.78, 0.71], [-0.43, 10.15, 0.68], [4.94, 0.76, 0.74], [3.58, 3.05, 0.82], [2.33, 5.48, 0.82], [1.0, 7.76, 0.66], [2.27, 10.11, 0.84], [7.61, 0.78, 0.84], [6.22, 3.07, 0.66], [4.96, 5.45, 0.64], [3.63, 7.81, 0.74], [5.56, 6.4, 21.94], [5.19, 9.4, 21.88], [2.72, 7.6, 21.95], [4.49, 7.79, 22.01], [11.28, 1.07, 21.82], [6.95, 1.43, 21.82], [2.04, 9.21, 21.82], [-1.22, 10.32, 21.88], [5.22, 1.65, 21.95], [-4.0, 11.5, 21.94], [4.5, 0.03, 22.01], [4.53, 5.0, 21.82], [0.17, 5.33, 21.82], [2.06, 1.39, 21.82], [-1.19, 2.46, 21.95], [-1.56, 5.52, 21.94], [9.54, 3.7, 21.88], [-2.23, 3.9, 22.01], [-2.26, 8.89, 21.8], [6.95, 9.22, 21.8], [8.83, 5.32, 21.8], [7.97, 1.47, 23.22], [1.5, 10.07, 23.22], [10.8, 0.17, 23.22], [9.01, 0.0, 23.22], [2.04, 6.82, 23.37], [6.61, 6.43, 23.38], [4.72, 10.33, 23.2], [1.08, 5.34, 23.28], [1.6, 2.17, 23.28], [4.08, 4.2, 23.28], [2.25, 3.9, 23.21], [-4.5, 10.58, 23.38], [-0.18, 10.26, 23.2], [4.88, 2.63, 23.37], [7.9, 9.18, 23.23], [8.38, 6.16, 23.23], [-2.76, 8.08, 23.23], [-4.51, 7.81, 23.18], [8.97, 2.83, 23.2], [-0.17, 2.26, 23.37], [-2.11, 6.41, 23.38], [3.64, 10.94, 2.86], [8.99, 1.58, 2.86], [7.65, 3.89, 2.76], [6.32, 6.28, 2.84], [4.99, 8.61, 2.74], [6.3, 10.95, 2.76], [11.74, 1.58, 2.78], [10.34, 3.92, 2.73], [9.02, 6.21, 2.76], [7.63, 8.62, 2.75], [-4.49, 10.92, 2.84], [0.92, 1.55, 2.78], [-0.49, 3.94, 2.8], [-1.82, 6.24, 2.84], [-3.11, 8.61, 2.76], [-1.8, 10.91, 2.74], [3.6, 1.52, 2.81], [2.26, 3.91, 2.82], [0.88, 6.25, 2.78], [-0.43, 8.59, 2.76], [0.9, 10.91, 2.86], [6.29, 1.58, 2.79], [4.97, 3.93, 2.78], [3.66, 6.27, 2.81], [2.26, 8.57, 2.79], [4.98, 10.14, 4.92], [10.37, 0.8, 4.93], [9.01, 3.15, 4.91], [7.67, 5.46, 4.89], [6.3, 7.83, 4.92], [7.66, 10.16, 4.9], [-0.45, 0.79, 4.92], [11.73, 3.12, 4.92], [10.36, 5.46, 4.91], [-4.5, 7.82, 4.9], [-3.14, 10.16, 4.92], [2.26, 0.79, 4.91], [0.9, 3.13, 4.92], [-0.44, 5.48, 4.9], [-1.79, 7.83, 4.89], [-0.47, 10.15, 4.92], [4.97, 0.78, 4.93], [3.62, 3.13, 4.92], [2.26, 5.49, 4.92], [0.91, 7.82, 4.93], [2.27, 10.15, 4.93], [7.65, 0.79, 4.93], [6.31, 3.13, 4.93], [4.97, 5.47, 4.91], [3.61, 7.82, 4.93], [3.61, 10.94, 7.08], [9.02, 1.58, 7.08], [7.69, 3.92, 7.06], [6.33, 6.26, 7.08], [4.95, 8.61, 7.07], [6.32, 10.94, 7.06], [11.75, 1.56, 7.08], [10.38, 3.85, 7.0], [9.03, 6.27, 7.02], [7.66, 8.6, 7.01], [-4.51, 10.94, 7.07], [0.91, 1.58, 7.09], [-0.42, 3.9, 7.08], [-1.76, 6.28, 7.03], [-3.15, 8.61, 7.03], [-1.78, 10.97, 7.07], [3.62, 1.6, 7.09], [2.27, 3.92, 7.04], [0.92, 6.26, 7.08], [-0.44, 8.61, 7.06], [0.9, 10.95, 7.09], [6.32, 1.6, 7.09], [4.97, 3.92, 7.09], [3.6, 6.26, 7.09], [2.24, 8.6, 7.09], [4.95, 10.18, 9.2], [10.38, 0.79, 9.2], [9.02, 3.14, 9.22], [7.75, 5.46, 9.13], [6.32, 7.84, 9.15], [7.62, 10.12, 9.16], [-0.42, 0.77, 9.24], [-1.73, 3.1, 9.19], [10.46, 5.39, 9.02], [-4.5, 7.88, 9.18], [-3.14, 10.17, 9.15], [2.26, 0.83, 9.15], [0.92, 3.11, 9.26], [-0.41, 5.48, 9.15], [-1.81, 7.89, 9.15], [-0.44, 10.17, 9.21], [4.98, 0.88, 9.22], [3.65, 3.16, 9.27], [2.24, 5.5, 9.26], [0.87, 7.82, 9.25], [2.24, 10.17, 9.22], [7.67, 0.82, 9.21], [6.36, 3.2, 9.26], [4.96, 5.47, 9.16], [3.55, 7.8, 9.21], [3.56, 10.96, 11.26], [9.05, 1.54, 11.26], [7.75, 4.03, 11.36], [6.38, 6.3, 11.13], [4.89, 8.52, 11.22], [6.38, 10.92, 11.32], [11.72, 1.48, 11.26], [10.5, 3.88, 11.24], [8.84, 6.56, 12.02], [7.54, 8.66, 11.35], [-4.51, 10.93, 11.1], [0.98, 1.53, 11.35], [-0.33, 3.91, 11.39], [-1.89, 6.28, 11.12], [-3.09, 8.68, 11.33], [-1.87, 11.05, 11.23], [3.57, 1.67, 11.39], [2.27, 3.93, 11.26], [0.81, 6.24, 11.35], [-0.54, 8.57, 11.32], [0.93, 11.01, 11.26], [6.45, 1.69, 11.3], [4.98, 4.02, 11.36], [3.56, 6.19, 11.37], [2.14, 8.68, 11.29], [5.63, 6.37, 13.3], [5.27, 9.53, 13.32], [2.86, 7.54, 13.33], [4.63, 7.86, 13.36], [11.31, 1.2, 13.32], [6.82, 1.38, 13.33], [2.14, 9.09, 13.33], [-1.16, 10.15, 13.31], [5.11, 1.54, 13.33], [-4.05, 11.44, 13.28], [-2.25, 11.56, 13.36], [4.51, 5.02, 13.23], [0.15, 5.28, 13.22], [2.11, 1.38, 13.23], [-1.2, 2.59, 13.33], [-1.58, 5.57, 13.28], [9.4, 3.63, 13.34], [11.15, 3.96, 13.37], [-2.17, 8.77, 13.25], [6.98, 9.38, 13.25], [8.61, 5.16, 13.41], [7.91, 1.36, 14.64], [1.59, 10.05, 14.63], [10.76, 0.25, 14.63], [9.01, -0.02, 14.56], [2.26, 6.69, 14.73], [6.53, 6.37, 14.79], [4.73, 10.35, 14.72], [1.2, 5.29, 14.62], [1.57, 2.28, 14.62], [3.99, 4.11, 14.62], [2.25, 3.89, 14.52], [-4.51, 10.62, 14.74], [-0.16, 10.21, 14.71], [4.67, 2.48, 14.73], [7.98, 9.23, 14.64], [8.24, 6.14, 14.77], [-2.76, 7.95, 14.64], [-4.54, 7.75, 14.54], [8.96, 2.77, 14.75], [-0.17, 2.5, 14.73], [-2.05, 6.37, 14.75], [5.51, 6.37, 16.17], [5.21, 9.43, 16.12], [2.73, 7.6, 16.14], [4.49, 7.81, 16.12], [11.27, 1.04, 16.12], [6.96, 1.4, 16.13], [2.03, 9.21, 16.12], [-1.21, 10.26, 16.12], [5.22, 1.61, 16.15], [-4.01, 11.52, 16.14], [4.51, -0.01, 16.11], [4.5, 4.93, 16.11], [0.22, 5.33, 16.1], [2.02, 1.42, 16.1], [-1.2, 2.46, 16.14], [-1.54, 5.49, 16.15], [9.51, 3.67, 16.15], [11.26, 3.88, 16.12], [-2.26, 8.83, 16.09], [6.98, 9.23, 16.1], [8.77, 5.29, 16.17], [7.96, 1.41, 17.55], [1.53, 10.08, 17.54], [10.77, 0.18, 17.54], [9.01, -0.02, 17.53], [2.23, 6.76, 17.58], [6.52, 6.36, 17.6], [4.74, 10.28, 17.56], [1.21, 5.32, 17.54], [1.54, 2.27, 17.54], [4.0, 4.08, 17.55], [2.25, 3.89, 17.53], [-4.53, 10.67, 17.58], [-0.23, 10.25, 17.55], [4.74, 2.47, 17.59], [7.97, 9.23, 17.53], [8.28, 6.18, 17.58], [-2.76, 7.98, 17.53], [-4.52, 7.79, 17.52], [9.0, 2.84, 17.58], [-0.22, 2.45, 17.58], [-2.02, 6.37, 17.58], [5.54, 6.37, 19.04], [5.22, 9.41, 18.99], [2.74, 7.61, 19.03], [4.5, 7.8, 19.04], [11.28, 1.03, 18.98], [6.98, 1.44, 18.99], [2.01, 9.22, 18.98], [-1.22, 10.28, 18.99], [5.22, 1.61, 19.03], [-4.01, 11.52, 19.02], [4.5, -0.01, 19.03], [4.51, 4.93, 18.99], [0.22, 5.34, 18.98], [2.01, 1.41, 18.98], [-1.21, 2.47, 19.03], [-1.54, 5.51, 19.03], [9.51, 3.7, 19.01], [-2.25, 3.9, 19.04], [-2.25, 8.83, 18.97], [6.98, 9.25, 18.97], [8.77, 5.31, 19.0], [7.97, 1.43, 20.41], [1.52, 10.09, 20.41], [10.77, 0.18, 20.41], [9.01, -0.0, 20.44], [2.24, 6.76, 20.47], [6.54, 6.37, 20.47], [4.73, 10.27, 20.42], [1.21, 5.33, 20.42], [1.54, 2.28, 20.42], [4.01, 4.09, 20.42], [2.25, 3.9, 20.44], [-4.51, 10.66, 20.47], [-0.23, 10.28, 20.42], [4.73, 2.48, 20.47], [7.97, 9.23, 20.4], [8.29, 6.2, 20.41], [-2.76, 7.99, 20.4], [-4.51, 7.81, 20.42], [9.02, 2.86, 20.43], [-0.22, 2.46, 20.47], [-2.03, 6.38, 20.47], [2.83, -5.31, 10.37]]}, "run_times": ["search for forms and paths on the learned potential PET-MAD, 16 runs (96 to 319 atoms): 2 to 8,088 s each on 8 vCPUs (AMD EPYC, Intel Xeon).", "search for forms and paths on the learned potential PET-MAD (319 atoms): 7,037 s on 16 vCPUs (AMD EPYC).", "r²SCAN relaxations of forms, paths and saddles in the DFT code, 27 runs (318 to 319 atoms): 336 to 13,891 s each on 16 vCPUs (AMD EPYC, AMD EPYC 9755, Intel Xeon).", "r²SCAN single point, with a search for lower electronic states, in the DFT code, 13 runs (318 to 319 atoms): 102 to 128 s each on one H100.", "PBEsol stresses of the perfect crystal, for its lattice, in the DFT code (2 atoms): 13 s on 16 vCPUs (AMD EPYC).", "PBEsol single point, with a search for lower electronic states, in the DFT code, 4 runs (318 to 319 atoms): 54 to 79 s each on one H100.", "RPBE stresses of the perfect crystal, for its lattice, in the DFT code (2 atoms): 13 s on 16 vCPUs (AMD EPYC).", "RPBE single point, with a search for lower electronic states, in the DFT code, 4 runs (318 to 319 atoms): 57 to 76 s each on one H100.", "r²SCAN single point, with a search for lower electronic states, in the DFT code (318 atoms): 100 s on one H200.", "PBEsol single point, with a search for lower electronic states, in the DFT code (318 atoms): 60 s on one H200.", "RPBE single point, with a search for lower electronic states, in the DFT code (318 atoms): 60 s on one H200.", "r²SCAN relaxations of forms, paths and saddles in the DFT code, 3 runs (96 to 97 atoms): 248 to 505 s each on 8 vCPUs (AMD EPYC, Intel Xeon).", "r²SCAN single point, with a search for lower electronic states, in the DFT code, 4 runs (96 to 97 atoms): 584 to 2,350 s each on 8 vCPUs (AMD EPYC, Intel Xeon).", "PBEsol single point, with a search for lower electronic states, in the DFT code, 4 runs (96 to 97 atoms): 355 to 608 s each on 8 vCPUs (AMD EPYC).", "RPBE single point, with a search for lower electronic states, in the DFT code, 4 runs (96 to 97 atoms): 338 to 861 s each on 8 vCPUs (AMD EPYC, Intel Xeon)."]}